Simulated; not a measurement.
{"formula": "Cs2B2S7", "space_group": "C2/c", "property": "band gap", "method": {"name": "HSE06, without phonons or spin–orbit coupling, but for the values that name the coupling", "program": "dft", "known_error": "In our tests on 150 semiconductors to which it gave 1 to 4 eV, HSE06 missed the measured gap by 0.3 eV on average, and was up to about 1 eV too narrow in ionic ones."}, "notes": ["HSE06's band edges were sought on its k-mesh, at points where the ground state's bands lie at or near their edges, and where its own levels pointed to a narrower gap. So a place that symmetry doesn't fix is usually taken from those bands, and is only rough.", "Coordinates of k are in the reciprocal axes of the conventional cell."], "structure": {"cell": {"a": 15.491, "b": 7.327, "c": 12.464, "beta": 125.09}, "sites": [["Cs", "8f", 0.1054, 0.2429, 0.0207], ["B", "8f", 0.1153, 0.2688, 0.3529], ["S", "4e", 0, 0.4358, 0.25], ["S", "8f", 0.0755, 0.0322, 0.2707], ["S", "8f", 0.1389, 0.2781, 0.5215], ["S", "8f", 0.2257, 0.3745, 0.3493]], "relaxed_in": "r²SCAN+rVV10", "starting_structure": "a guess, made by putting other elements into another crystal's structure, and relaxing or resizing it with learned potentials"}, "values": {"band_gap_eV": 3.86, "gap_type": "indirect", "valence_top_at": "near k = (0.13, 0, 0.27)", "conduction_bottom_at": "zone-boundary point k = (1, 0, 0)", "least_direct_gap_eV": 3.94, "least_direct_gap_at": "zone-boundary point k = (1, 0, 0)", "band_gap_with_spin_orbit_eV": 3.86}, "ground_state": {"method": "r²SCAN+rVV10", "program": "dft", "energy_above_hull_meV_per_atom": 10, "band_gap_eV": 3.0, "magnetic_order": "none"}, "notes_on_the_results": {"notes": ["Spin–orbit coupling doesn't change the gap in r²SCAN on this structure, and so is taken not to change HSE06's."]}, "run_times": {"this_property": ["HSE06 single point with band energies (22 atoms, 24 k-points, bands at 6 k-points): 23 s on 32 vCPUs (Intel Xeon).", "r²SCAN single point (22 atoms, 24 k-points): 14 s on 4 vCPUs (Intel Xeon).", "r²SCAN single point (22 atoms, 72 k-points): 10 s on 16 vCPUs (AMD EPYC).", "r²SCAN single point with band energies, 3 runs (22 atoms, 24 k-points): from 8 s (bands at 17 k-points) to 24 s (bands at 53 k-points) on 16 vCPUs, summing to 43 s.", "r²SCAN+SOC single point with band energies (22 atoms, 24 k-points, with a search for the band edges over many further k-points): 20 s on 16 vCPUs (AMD EPYC).", "Together these used 33 vCPU-minutes.", "Of these, the runs added for a study of the band edges with spin–orbit coupling (methods run: r²SCAN, r²SCAN+SOC) used 20 vCPU-minutes.", "A calculation may also rest on runs that weren't added for it."]}}